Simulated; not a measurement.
{"property": "cleavage with guests", "host": "NiAl", "host_structure": "B2", "plane": "(1 1 0)", "guest": "Zn on Al sites", "coverage": "2.16 per nm², which is 1 in 4 of the plane's own cells", "series": ["The cleavage of B2 NiAl on (1 1 0), with guests on Al sites, 1 in 4 cells", "The cleavage of B2 NiAl on (1 1 0), with Zn on Al sites"], "definition": "The guests lie in an ordered sheet at the cut. The work of separation is the energy to part the crystal at a cut, per unit area, and so is the sum of the two new faces' energies. The rigid one moves the two sides apart with no atom relaxed, and the traction is its slope with the opening. The relaxed work's change for each guest is the guest's energy on the new face less that in the crystal, which is the segregation energy in Rice and Wang's theory of embrittlement. A negative one weakens the crystal. The number of guests is fixed, as in a fast fracture, and every cell is neutral. The relaxed work takes them from their lowest form in the crystal to their lowest on a face, and the rigid one parts the crystal as it has relaxed around them. The rigid values are those of one cut. The cut one layer further along, or one that leaves the guests on the other half, can be weaker. Other defects of the same atoms in the crystal, such as an interstitial guest beside a vacancy, weren't searched, and may be lower. The z axis is the plane's normal, so a slab's upper face is (1 1 0).", "method": "r²SCAN in VASP 6.6.1 (a patched build), on 56 sites that are 14.2 Å thick, in a cell of 7.01 × 7.01 Å at 71°, with about 12.5 Å of vacuum once they're apart. The learned potential PET-MAD ranked the plane's cuts, of which r²SCAN's lowest was taken, and searched the clean faces for a reconstruction in this cell. It then relaxed the guest from the faces' outermost Al sites, and from each sort of Al site in the crystal, in 22 relaxations. r²SCAN relaxed the lowest forms, and every value and structure here is DFT's. In the crystal the plane's lattice and the cell's lean were held, and its height relaxed on the coarser mesh, so the traction at no opening isn't quite zero. The guest was given no moment of its own in its relaxations. In the guest's relaxations, the host's own atoms were given moments only on a face whose clean form has some. Proposed forms in which a layer peels off were left out, since in a metastable crystal they begin another phase. So were clean faces on which the search's heat or hard shakes had put an atom on another element's site, or sunk one metal below another, which takes diffusion. The slab's middle, with 8 of its atoms, was held as in the crystal. The rest was relaxed on 15 k-points, and the energy is on 36 k-points, with Methfessel–Paxton smearing of 0.2 eV and, where its faces differ, a dipole correction. A relaxation had that only if the slab has a gap and its two vacuum levels differ by over 1 eV. The closed cell has the same points in the plane, and its cut was opened by lengthening its third vector, with fewer points along that as it opens, which can move the curve's tail by up to 3% of the work. All values are from plane waves to 600 eV and the PAW datasets Ni_sv_GW, Al and Zn_GW. Stresses were corrected for the basis's Pulay stress. Moments, parallel on each face, were tried on any d elements among the atoms that lose bonds. A magnetic state is given if it's over 4 meV lower, so where moments are just setting in, a traction can be too high by a few per cent of the peak. PBEsol, RPBE and r²SCAN+rVV10 repeated the key energies, and the traction at r²SCAN's peak, as single points on its structures, strained to their own lattices, but for r²SCAN+rVV10, which is on r²SCAN's. The other functionals had the starting moments of r²SCAN's magnetic states, and tried no others. Bader's charges are from critic2. Neighbours are listed out to 3.02 Å, or to 1.22 times the nearest one's distance if that is more, and gaps are those on the k-mesh. There is no spin–orbit coupling, zero-point motion or temperature.", "known_errors": "Values of this sort haven't been checked against measurements. In a few tests, a finer k-mesh, a thicker slab or single points in a second code, our DFT code, moved a guest's change in the relaxed work by about 0.01 eV, or under 1% of its cell's work. A harder search of 9 random cases moved none by over 0.01 eV. Those forms are included, but a face, or a guest on a site, may have a lower one too. The changes in the rigid work and the traction depend far more on the guest's form, and on how it lies to the cut: with N in AlN, two equally low forms give the first as 0.0 and −1.0 eV. ", "change_in_the_relaxed_work_eV_per_guest": {"r2SCAN": -0.07, "PBEsol": -0.06, "RPBE": -0.18, "r2SCAN+rVV10": -0.03}, "agreement_on_that_change": "A method is within 0.03 eV of zero, so the sign is unsure. The methods span 0.15 eV, or 176% of their mean size.", "change_in_the_relaxed_work_percent": {"r2SCAN": -0.7, "PBEsol": -0.5, "RPBE": -2.1, "r2SCAN+rVV10": -0.3}, "change_in_the_rigid_work_eV_per_guest": {"r2SCAN": -0.12, "PBEsol": -0.09, "RPBE": -0.18, "r2SCAN+rVV10": -0.08}, "change_in_the_peak_traction_percent": {"r2SCAN": -1.8, "PBEsol": -1.6, "RPBE": -2.3, "r2SCAN+rVV10": -1.3}, "agreement_on_the_traction's_change": "A method is within 1.5 percentage points of zero, so the sign is unsure. The methods span 1 percentage points, or 57% of their mean size.", "relaxed_work_of_separation_J_per_m2": {"with_guests": {"r2SCAN": 3.53, "PBEsol": 3.6, "RPBE": 2.82, "r2SCAN+rVV10": 4.02}, "clean": {"r2SCAN": 3.55, "PBEsol": 3.62, "RPBE": 2.88, "r2SCAN+rVV10": 4.03}}, "peak_traction_GPa": {"with_guests": {"r2SCAN": 27.5, "PBEsol": 26.6, "RPBE": 22.3, "r2SCAN+rVV10": 28.6}, "clean": {"r2SCAN": 28.0, "PBEsol": 27.0, "RPBE": 22.9, "r2SCAN+rVV10": 29.0}}, "cut": {"bonds_broken_in_the_cell": "16 Ni–Al of 2.48 Å, 8 Ni–Ni of 2.86 Å, 8 Al–Al of 2.86 Å", "outermost_atoms": "4 Ni + 4 Al on both faces", "gap_between_its_atomic_planes_ang": 2.02}, "perfect_crystal_r2SCAN": {"space_group": "Pm-3m (221)", "conventional_cell_to_which_the_indices_refer": {"a_ang": 2.86}, "atoms": [{"element": "Ni", "neighbours_ang": "8 Al at 2.477, 6 Ni at 2.860", "bader_charge_e": -1.86}, {"element": "Al", "neighbours_ang": "8 Ni at 2.477, 6 Al at 2.860", "bader_charge_e": 1.86}]}, "guest_in_the_crystal_r2SCAN": {"distance_from_the_cut's_middle_ang": 1.01, "neighbours_ang": "8 Ni at 2.501, 6 Al at 2.846", "bader_charge_e": 0.17, "expansion_along_the_normal_ang": -0.01, "starts_on_the_coarser_mesh": [{"start": "one of the search's", "ended": "as the one given"}], "structure": {"cell_ang": [[5.721, -4.045, 0.0], [5.721, 4.045, 0.0], [0.0, -2.023, 14.149]], "atoms_ang": ["Ni -0.001 2.025 1.010", "Al -1.430 -0.007 1.000", "Ni -0.002 4.044 3.030", "Al -1.430 2.022 3.028", "Ni 0.000 6.066 5.054", "Al -1.430 4.044 5.053", "Ni 0.000 8.092 7.076", "Al -1.430 6.069 7.075", "Ni -0.002 10.114 9.097", "Al -1.430 8.091 9.100", "Ni 0.012 12.133 11.097", "Al -1.430 10.120 11.128", "Ni 0.015 14.180 13.137", "Ni 2.849 2.025 1.031", "Al 1.430 0.002 1.011", "Ni 2.862 4.045 3.030", "Al 1.430 2.022 3.031", "Ni 2.861 6.067 5.051", "Al 1.431 4.044 5.052", "Ni 2.860 8.093 7.074", "Al 1.431 6.069 7.076", "Ni 2.862 10.114 9.097", "Al 1.430 8.091 9.097", "Ni 2.861 12.133 11.117", "Al 1.430 10.112 11.117", "Ni 2.846 14.136 13.139", "Al 1.417 12.136 13.138", "Ni 5.733 2.025 1.031", "Al 4.291 0.010 1.000", "Ni 5.719 4.045 3.030", "Al 4.291 2.022 3.033", "Ni 5.721 6.067 5.051", "Al 4.291 4.044 5.053", "Ni 5.721 8.093 7.074", "Al 4.291 6.069 7.074", "Ni 5.719 10.114 9.097", "Al 4.291 8.091 9.095", "Ni 5.720 12.133 11.117", "Al 4.291 10.103 11.127", "Ni 5.736 14.136 13.139", "Al 4.291 12.136 13.138", "Ni 8.582 2.025 1.010", "Al 7.151 0.002 1.011", "Ni 8.583 4.044 3.030", "Al 7.151 2.022 3.031", "Ni 8.581 6.066 5.054", "Al 7.151 4.044 5.052", "Ni 8.581 8.092 7.076", "Al 7.151 6.069 7.076", "Ni 8.583 10.114 9.097", "Al 7.151 8.091 9.097", "Ni 8.570 12.133 11.097", "Al 7.151 10.112 11.117", "Ni 8.567 14.180 13.137", "Al 7.164 12.136 13.138", "Zn -1.430 12.136 13.138"]}}, "guest_on_a_face_r2SCAN": {"face": "upper", "height_over_the_host's_outermost_atom_ang": 0.02, "neighbours_ang": "4 Ni at 2.515, 2 Ni at 2.581, 2 Al at 2.850, 2 Al at 2.914", "bader_charge_e": 0.17, "work_function_eV": {"upper_face": 4.9, "lower_face": 4.86}, "starts_on_the_coarser_mesh": [{"start": "one of the search's", "ended": "as the one given"}], "structure": {"cell_ang": [[5.721, -4.045, 0.0], [5.721, 4.045, 0.0], [0.0, 0.0, 24.6]], "atoms_ang": ["Ni -0.001 2.024 6.354", "Al -1.430 0.001 6.171", "Ni 0.000 4.046 8.295", "Al -1.430 2.024 8.258", "Ni 0.000 6.068 10.271", "Al -1.430 4.046 10.301", "Ni 0.000 8.092 12.318", "Al -1.430 6.069 12.318", "Ni -0.004 10.115 14.367", "Al -1.430 8.092 14.337", "Ni 0.001 12.137 16.336", "Al -1.430 10.110 16.389", "Ni 0.026 14.177 18.277", "Ni 2.861 2.024 6.354", "Al 1.430 0.001 6.174", "Ni 2.861 4.046 8.295", "Al 1.430 2.024 8.258", "Ni 2.860 6.070 10.271", "Al 1.431 4.046 10.301", "Ni 2.860 8.092 12.318", "Al 1.430 6.069 12.318", "Ni 2.864 10.114 14.367", "Al 1.433 8.092 14.333", "Ni 2.852 12.137 16.333", "Al 1.430 10.114 16.368", "Ni 2.834 14.143 18.277", "Al 1.419 12.137 18.463", "Ni 5.720 2.024 6.354", "Al 4.290 0.001 6.171", "Ni 5.720 4.046 8.295", "Al 4.290 2.024 8.258", "Ni 5.721 6.070 10.271", "Al 4.290 4.046 10.302", "Ni 5.721 8.092 12.318", "Al 4.290 6.069 12.318", "Ni 5.717 10.114 14.367", "Al 4.290 8.092 14.336", "Ni 5.729 12.137 16.333", "Al 4.290 10.119 16.389", "Ni 5.747 14.143 18.277", "Al 4.290 12.137 18.451", "Ni 8.582 2.024 6.354", "Al 7.151 0.001 6.174", "Ni 8.581 4.046 8.295", "Al 7.151 2.024 8.258", "Ni 8.581 6.068 10.271", "Al 7.150 4.046 10.301", "Ni 8.581 8.092 12.318", "Al 7.151 6.069 12.318", "Ni 8.585 10.115 14.367", "Al 7.148 8.092 14.333", "Ni 8.580 12.137 16.336", "Al 7.151 10.114 16.368", "Ni 8.555 14.177 18.277", "Al 7.162 12.137 18.463", "Zn -1.430 12.137 18.484"]}}, "clean_slab_r2SCAN": {"work_function_eV": 4.87, "largest_move_from_the_crystal's_sites_ang": 0.11}, "rigid_opening_with_guests_r2SCAN": {"columns": ["opening_ang", "energy_J_per_m2", "traction_GPa"], "rows": ["0 | 0.0 | 0.02", "0.25 | 0.316 | 21.6", "0.45 | 0.815 | 27.1", "0.53 | 1.034 | 27.5", "0.65 | 1.36 | 26.7", "0.9 | 1.984 | 22.9", "1.4 | 2.874 | 13.6", "2.2 | 3.456 | 3.57", "apart | 3.704 | –"]}, "rigid_opening_clean_r2SCAN": {"columns": ["opening_ang", "energy_J_per_m2", "traction_GPa"], "rows": ["0 | 0.0 | 0.17", "0.25 | 0.322 | 21.9", "0.45 | 0.831 | 27.7", "0.52 | 1.025 | 28.0", "0.65 | 1.386 | 27.3", "0.9 | 2.027 | 23.4", "1.4 | 2.935 | 13.7", "2.2 | 3.5 | 3.41", "apart | 3.744 | –"]}, "run_times": ["r²SCAN relaxation of the crystal, in VASP (2 atoms): 230 s on 16 vCPUs (AMD EPYC).", "a search of cuts and their faces on the learned potential PET-MAD (14 atoms): 77 s on 16 vCPUs (AMD EPYC).", "r²SCAN relaxation of a slab, in VASP (14 atoms): 1,736 s on 16 vCPUs (AMD EPYC).", "r²SCAN trial of moments, in VASP (14 atoms): 523 s on 16 vCPUs (AMD EPYC).", "r²SCAN relaxation of a slab, from a shake, in VASP (14 atoms): 1,610 s on 16 vCPUs (AMD EPYC).", "a search of faces in a wider cell on the learned potential PET-MAD (56 atoms): 253 s on 16 vCPUs (Intel Xeon).", "r²SCAN relaxation of a slab, in VASP, 3 runs (56 atoms): 1,291 to 3,708 s each on 32 vCPUs (AMD EPYC, Intel Xeon).", "r²SCAN trial of moments, in VASP (56 atoms): 5,514 s on 32 vCPUs (Intel Xeon).", "r²SCAN relaxation of a slab, from a shake, in VASP (56 atoms): 6,139 s on 32 vCPUs (AMD EPYC).", "a search of a guest's sites on the learned potential PET-MAD (56 atoms): 148 s on 16 vCPUs (AMD EPYC).", "r²SCAN single point of the closed cell, in VASP, 3 runs (56 atoms): 1,421 to 4,841 s each on 32 vCPUs (AMD EPYC).", "r²SCAN single point of a slab, in VASP, 4 runs (56 atoms): 3,327 to 10,253 s each on 32 vCPUs (AMD EPYC, Intel Xeon).", "r²SCAN single point of a partly opened cut, in VASP, 14 runs (56 atoms): 2,170 to 10,158 s each on 32 vCPUs (AMD EPYC, Intel Xeon).", "PBEsol relaxation of the crystal, in VASP (2 atoms): 21 s on 16 vCPUs (AMD EPYC).", "PBEsol single point of the closed cell, in VASP, 2 runs (56 atoms): 2,283 to 3,093 s each on 32 vCPUs (AMD EPYC, Intel Xeon).", "PBEsol single point of a slab, in VASP, 4 runs (56 atoms): 1,531 to 3,492 s each on 32 vCPUs (AMD EPYC, Intel Xeon).", "PBEsol single point of a partly opened cut, in VASP, 2 runs (56 atoms): 1,914 to 2,177 s each on 32 vCPUs (AMD EPYC).", "RPBE relaxation of the crystal, in VASP (2 atoms): 35 s on 16 vCPUs (AMD EPYC).", "RPBE single point of the closed cell, in VASP, 2 runs (56 atoms): 1,835 to 2,460 s each on 32 vCPUs (AMD EPYC).", "RPBE single point of a slab, in VASP, 4 runs (56 atoms): 2,106 to 2,639 s each on 32 vCPUs (AMD EPYC).", "RPBE single point of a partly opened cut, in VASP, 2 runs (56 atoms): 2,249 to 2,486 s each on 32 vCPUs (AMD EPYC, Intel Xeon).", "r²SCAN+rVV10 single point of the closed cell, in VASP, 2 runs (56 atoms): 1,613 to 3,074 s each on 32 vCPUs (AMD EPYC).", "r²SCAN+rVV10 single point of a slab, in VASP, 4 runs (56 atoms): 2,456 to 7,193 s each on 32 vCPUs (AMD EPYC, Intel Xeon).", "r²SCAN+rVV10 single point of a partly opened cut, in VASP, 2 runs (56 atoms): 2,231 to 2,703 s each on 32 vCPUs (AMD EPYC).", "r²SCAN relaxation of the crystal with its guest, in VASP (56 atoms): 3,426 s on 32 vCPUs (AMD EPYC)."]}